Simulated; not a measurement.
{"title": "Diffusion of Ni through TiSi, as an interstitial", "series": ["Guests in TiSi, between the sites", "Ni in silicides, between the sites"], "method": "Plane-wave PAW DFT in our DFT code, in a neutral periodic cell of the ideal crystal, of fixed size, at 0 K, with no zero-point energy or spin–orbit coupling. The learned potential PET-MAD-S 1.6 proposed starting structures, and gives none of the values. r²SCAN relaxed them with quicker settings: a 2×2×2 k-mesh, a smearing of 0.2 eV, coarser grids, larger cores for a host's late metals, and plane waves that fade out around 390 eV. r²SCAN's energies are single points at those structures, on a 6×6×5 mesh (interpolated from a coarser one) with that cutoff at 510 eV and a search for lower electronic and magnetic states, and are extrapolated from a smearing of 0.1 eV to none. PBEsol, RPBE and optB86b-vdW gave single points on the coarse mesh, with spin only where r²SCAN has moments and with those structures stretched to each one's own lattice, and take r²SCAN's correction for the mesh.", "search": "The potential found 8 forms and tried 35 paths between them. r²SCAN then made 17 relaxations, screened the saddles that could matter by single points, and made 7 climbing-image elastic bands, from bent starts. No saddle's vibrations were calculated. The search lets the guest push out a host atom that stays near, but adds no other defect to the ideal crystal. This is diffusion through the perfect lattice, while in a real film grain boundaries are often much faster.", "definitions": "The migration barrier is the highest saddle of the lowest path found on which the guest can travel without end, over the defect's lowest form. The highest saddle over the guest's own element is the solution energy plus the barrier. The guest comes from face-centred cubic Ni, whose atoms' moments, in μB, are 0.7 in r²SCAN, 0.6 in PBEsol, 0.7 in RPBE and 0.6 in optB86b-vdW. A relaxation volume is by how much the defect would swell the crystal at a fixed shape (which the bulk modulus also assumes), and directions are on the conventional cell's three axes.", "known_errors": "Interstitials' barriers in compounds haven't been checked against measurements. In tests, a final mesh 1.6 times as dense moved 9 barriers by 0.01 eV on average (0.4% of their size, and 0.03 eV at most), and 21 vacancies' formation energies by 0.03 eV on average (1.4% of their size, and 0.13 eV at most). Cells of twice the size moved 14 barriers by 0.09 eV on average (3.0% of their size, and 0.39 eV at most), and 12 vacancies' formation energies by 0.07 eV on average (2.3% of their size, and 0.29 eV at most). VASP in our DFT code's place moved 7 barriers by 0.01 eV on average (0.3% of their size, and 0.02 eV at most), and 4 vacancies' formation energies by 0.01 eV on average (0.3% of their size, and 0.02 eV at most). The search can miss a lower path or form. Of 53 routes that a test searched again, twice as hard and with other potentials, 4 ended with a saddle or a resting form over 0.1 eV lower, and 2 with one that much higher, by up to 23% of the barrier. ", "host": {"name": "TiSi", "structure": "FeB type", "space_group": "Pnma (62)", "r²SCAN lattice constants, Å": [6.507, 3.631, 4.99], "r²SCAN bulk modulus, GPa": 155, "supercell": "96 sites, at least 11.91 Å from their images", "formation energy, eV per atom": {"r²SCAN": -0.8, "PBEsol": -0.85, "RPBE": -0.74, "optB86b-vdW": -0.77}, "r²SCAN mean Bader charges, e": {"Ti": 1.26, "Si": -1.26}, "r²SCAN chemical potentials, in eV from the pure elements'": {"Ti-rich": {"Ti": 0.0, "Si": -1.61}, "Si-rich": {"Ti": -1.61, "Si": 0.0}}}, "values": {"migration barrier, eV": {"r²SCAN": 2.06, "PBEsol": 2.05, "RPBE": 1.95, "optB86b-vdW": 1.95}, "solution energy, eV": {"r²SCAN": 1.42, "PBEsol": 1.33, "RPBE": 1.37, "optB86b-vdW": 1.35}, "highest saddle over the guest's own element, eV": {"r²SCAN": 3.49, "PBEsol": 3.38, "RPBE": 3.32, "optB86b-vdW": 3.31}, "directions": "That barrier is for travel along [0 1 0] or any equivalent.", "migration barrier in all three dimensions, eV": {"r²SCAN": 2.26, "PBEsol": 2.28, "RPBE": 2.12, "optB86b-vdW": 2.17}, "agreement": "r²SCAN, PBEsol, RPBE and optB86b-vdW put the migration barrier from 1.95 to 2.06 eV, a spread of 5% of r²SCAN's value."}, "rates": {"about": "Each is log₁₀ of a rate in s⁻¹, as ν exp(−E/kT) with that functional's energy. ν is 5.2 THz, the frequency in a sine-shaped well of the limiting hop's r²SCAN height, length and mass. That leaves out the entropy and the number of equivalent hops, which can add two or more decades, and an error of 0.1 eV is 0.75 decades at 400 °C.", "one interstitial's passages over the highest saddle": {"100 °C": {"r²SCAN": -15.1, "PBEsol": -15.0, "RPBE": -13.6, "optB86b-vdW": -13.7}, "400 °C": {"r²SCAN": -2.7, "PBEsol": -2.7, "RPBE": -1.9, "optB86b-vdW": -1.9}, "800 °C": {"r²SCAN": 3.0, "PBEsol": 3.1, "RPBE": 3.6, "optB86b-vdW": 3.5}}}, "the lowest form, in r²SCAN": {"form": "The guest lies off the sites, 2.0 Å from the nearest.", "guest's nearest atoms' distances, Å": {"Ti": [2.26, 2.29, 2.29, 2.3], "Si": [2.3, 2.36, 2.38, 2.38]}, "guest's Bader charge, e": -1.02, "guest's Bader volume, Å³": 12.6, "guest's moment, μB": 0.0, "relaxation volume, Å³": 13.5, "atoms around the guest (x y z from it, Å)": "Ti -2.22 0.00 0.45; Ti 0.40 -2.02 -1.00; Ti 0.40 2.02 -1.00; Ti 1.49 0.00 1.75; Si -1.11 0.00 -2.01; Si 2.15 0.00 -0.98; Si -0.50 1.80 1.47; Si -0.50 -1.80 1.47; Si -1.10 0.00 2.98; Si 2.76 1.85 0.45; Si 2.76 -1.85 0.45"}, "the highest saddle, in r²SCAN": {"on a hop in which": "the guest moves 2.5 Å", "guest's nearest atoms' distances, Å": {"Ti": [2.07, 2.07], "Si": [2.15, 2.17]}, "guest's Bader charge, e": -1.13, "guest's Bader volume, Å³": 14.6, "guest's moment, μB": 0.0, "relaxation volume, Å³": 16.0, "atoms around the guest (x y z from it, Å)": "Ti -1.47 -1.12 -0.91; Ti 1.48 1.15 0.86; Si -0.30 -0.94 1.91; Si 0.30 0.95 -1.92; Ti -2.11 0.90 1.82; Ti 2.12 -0.88 -1.85; Ti 1.15 -2.66 0.61; Ti -1.14 2.67 -0.64; Si 3.02 -0.89 0.73; Si -3.01 0.91 -0.76; Si -0.28 2.74 1.79; Si 0.30 -2.72 -1.82; Si 0.31 0.94 3.27; Si -0.30 -0.92 -3.30"}, "path": {"about": "Energies here are r²SCAN's with the quicker settings, over form A, which is the lowest with the final ones. These hops can be repeated without end, and each round advances the guest by 1.82 Å along [0 1 0] on average.", "forms": {"A": {"energy, eV": 0.0, "form": "The guest lies off the sites, 2.0 Å from the nearest."}}, "hops": [{"from": "A", "to": "A", "in which": "the guest moves 2.5 Å", "top, eV": 2.06}]}, "run_times": ["r²SCAN relaxation of the perfect supercell, in our DFT code (96 atoms): 67 s on 16 vCPUs (AMD EPYC).", "r²SCAN single points at the full cutoff, on the fine mesh with a search for lower electronic states, and on the coarse mesh, in our DFT code, 4 runs (96 to 97 atoms): 26 to 38 s each on one H100.", "single points in PBEsol, RPBE, optB86b-vdW, in our DFT code, 2 runs (96 to 97 atoms): 10 to 17 s each on one H100.", "relaxations of a reference crystal or molecule in each functional, in our DFT code, 8 runs (1 to 8 atoms): 6 to 78 s each on 8 vCPUs (AMD EPYC).", "a search for forms and paths with the learned potential PET-MAD-S 1.6, which only proposes structures (97 atoms): 460 s on 8 vCPUs (Intel Xeon).", "a stretch of the search for the lowest path, which is many r²SCAN relaxations and elastic bands, in our DFT code (97 atoms): 168 s on one H100."]}